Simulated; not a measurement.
{"series": "Adsorption of EtNH2 on bare oxides", "what_changes": "the oxide", "about": "These values are gathered from the members' own records, and the series may have further members that aren't given here. A pair of members is compared in the methods that have both. The methods disagree on it if two put it in opposite orders, each by more than any stated margin, and it's otherwise too close to tell if one is within that margin. Signs are counted likewise. A percentage is null where the mean size is within the margin. Agreement between methods doesn't show that they're right.", "quantities": [{"quantity": "adsorption energy, in eV", "methods_and_checks": ["Plane-wave PAW DFT, with one adsorbate in a periodic slab's cell. A learned potential proposed the poses, r²SCAN+rVV10 relaxed the best, and the other functionals took its lowest structure, which they relaxed again on metals and left as it was elsewhere, so another form may be lower in them. Each value is for the lowest structure found in which the adsorbate stays whole, counted from the clean slab and the free adsorbate, and is negative for binding. A member that reacted in every start, or in effect in its lowest structure, is missing. Reactions weren't searched for and no barrier was calculated, so a member with no remark on a lower product may be only metastable too. Members can also differ in their cell, as each one's coverage shows, and unlike surfaces in their slab's thickness and in how fully they're ended."], "members": [{"member": "bare α-Al₂O₃(0001)", "note": "0.7 per nm²; N bonded to the surface's Al at 1.97 Å", "r²SCAN+rVV10": -2.15, "rev-vdW-DF2": -1.98, "RPBE-D3": -1.95, "HSE06-D3": -2.21, "ωB97M-V": -2.14}, {"member": "bare anatase TiO₂(101)", "note": "0.9 per nm²; N bonded to the surface's Ti at 2.27 Å", "r²SCAN+rVV10": -1.52, "rev-vdW-DF2": -1.36, "RPBE-D3": -1.39, "HSE06-D3": -1.54, "ωB97M-V": -1.53}, {"member": "bare monoclinic ZrO₂(-111)", "note": "0.8 per nm²; N bonded to the surface's Zr at 2.38 Å, hydrogen-bonded", "r²SCAN+rVV10": -1.57, "rev-vdW-DF2": -1.42, "RPBE-D3": -1.41, "HSE06-D3": -1.62, "ωB97M-V": -1.61}, {"member": "bare monoclinic HfO₂(-111)", "note": "0.8 per nm²; N bonded to the surface's Hf at 2.34 Å, hydrogen-bonded", "r²SCAN+rVV10": -1.69, "rev-vdW-DF2": -1.51, "RPBE-D3": -1.48, "HSE06-D3": -1.7, "ωB97M-V": -1.71}], "agreement": {"margin": 0.05, "all methods": {"on_each_member's_sign": {"agree": 4, "disagree": 0}, "on_each_pair's_order": {"agree": 5, "disagree": 0, "too_close_to_tell": 1}}, "rev-vdW-DF2 against r²SCAN+rVV10": {"on_each_member's_sign": {"agree": 4, "disagree": 0}, "on_each_pair's_order": {"agree": 5, "disagree": 0, "too_close_to_tell": 1}, "mean_difference": 0.165, "mean_absolute_difference_as_percent_of_the_mean_size": 9.5, "mean_absolute_difference_in_changes_between_members_as_percent_of_their_mean_size": 5.0}, "RPBE-D3 against r²SCAN+rVV10": {"on_each_member's_sign": {"agree": 4, "disagree": 0}, "on_each_pair's_order": {"agree": 5, "disagree": 0, "too_close_to_tell": 1}, "mean_difference": 0.175, "mean_absolute_difference_as_percent_of_the_mean_size": 10.1, "mean_absolute_difference_in_changes_between_members_as_percent_of_their_mean_size": 13.9}, "HSE06-D3 against r²SCAN+rVV10": {"on_each_member's_sign": {"agree": 4, "disagree": 0}, "on_each_pair's_order": {"agree": 5, "disagree": 0, "too_close_to_tell": 1}, "mean_difference": -0.035, "mean_absolute_difference_as_percent_of_the_mean_size": 2.0, "mean_absolute_difference_in_changes_between_members_as_percent_of_their_mean_size": 9.0}, "ωB97M-V against r²SCAN+rVV10": {"on_each_member's_sign": {"agree": 4, "disagree": 0}, "on_each_pair's_order": {"agree": 5, "disagree": 0, "too_close_to_tell": 1}, "mean_difference": -0.015, "mean_absolute_difference_as_percent_of_the_mean_size": 1.2, "mean_absolute_difference_in_changes_between_members_as_percent_of_their_mean_size": 8.0}}}]}